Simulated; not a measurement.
{"material": "Pnma Sr₃GeO(100) on P2₁/m ZrS₃(001)", "family": "junctions of semiconductors and insulators", "design": {"substrate": "ZrS3", "film": "Sr3GeO", "fit": 1}, "method": "One abrupt interface between two stoichiometric slabs in vacuum, at 0 K, with the film strained to the substrate. Indices are on the axes of each space group's standard setting. Each crystal was relaxed beforehand in r²SCAN+rVV10 in VASP. The learned potential PET-MAD ranked its faces and endings, and with D3 chose the arrangement, and but for magnetic metals and some other magnets set the film's thinning and inner displacements and each slab's far face, which DFT holds as they are. r²SCAN+rVV10 in our DFT code (PAW, 480 eV, dipole correction) relaxed up to 6 Å on each side of the interface, and the same atoms of each slab alone, for up to three pairs of endings. The values are those of the pair with the highest work of separation less the cost of its two cuts, which is the potential's less what the bare slabs gain in DFT. Band edges are those of the unstrained bulk crystals in HSE06, plus any spin–orbit shift from r²SCAN in VASP, lined up by the atoms' potentials in each slab's middle, and followed to the interface along any field there.", "check_against_measurements": {"summary": "The valence offsets were compared with published measurements on 103 pairs, whatever face was measured, and the conduction offsets on 40, many of them derived from measured gaps. They were 0.91 and 0.93 eV off (root mean square). Half of the valence offsets were within 0.38 eV, but 19 missed by over 1 eV, and the worst by 3.9 eV. Sorted afterwards, those with a face that is said to be made neutral by a partly filled plane, or with a warning of a field, did no better than predicting no change, and those with a gap of over 6 eV were about 1.2 eV off. The work and the dipole are unchecked. About a fifth of the library was added after this comparison: most of its magnets, ordered alloys and semimetals, every crystal of over 24 atoms, and those with Pr, Nd or a noble gas.", "properties": {"valence offset": {"bar": "missed, with a mean error in a change of 0.92 eV, against a bar of 0.35 and 1.76 for predicting no change", "least_change_taken_as_resolved": "0.95 eV"}, "conduction offset": {"bar": "missed, with a mean error in a change of 0.70 eV, against a bar of 0.35 and 1.42 for predicting no change", "least_change_taken_as_resolved": "0.95 eV"}}}, "warnings": ["Nothing tests how far the two crystals would react in time, or whether this interface could be grown. Other faces, endings or oxygen contents can give very different values."], "caution": "Some of these results are doubtful; see the notes after them.", "substrate": {"formula": "ZrS3", "space_group": "P2_1/m", "lattice_lengths_A": [5.143, 3.637, 9.022], "face": "(001)", "cells_in_the_ending": 1, "outer_planes_before_relaxing": "S₂, Zr at 1.6 Å, S at 2.5 Å", "on_the_relaxed_bare_face": "each element's outermost atom lies at a depth of 0.0 Å for S and 1.6 Å for Zr", "hse06_gap_eV": 1.97, "r2scan_rvv10_gap_without_spin_orbit_coupling_eV": 1.43, "spin_orbit_coupling_included": true, "bare_ionisation_energy_eV": 6.61, "bare_electron_affinity_eV": 4.64}, "film": {"formula": "Sr3GeO", "space_group": "Pnma", "lattice_lengths_A": [7.117, 10.069, 7.128], "face": "(100)", "cells_in_the_ending": 1, "outer_planes_before_relaxing": "Sr, Sr at 0.3 Å, Sr₂Ge₂O₂ at 2.0 Å (the cut goes through a plane of Sr₂, and leaves it partly filled, with Sr)", "on_the_relaxed_bare_face": "each element's outermost atom lies at a depth of 0.0 Å for Sr, 1.3 Å for O and 1.4 Å for Ge", "note": "The lattice lengths are the unstrained crystal's, and the bare levels the strained film's.", "hse06_gap_eV": 0.66, "r2scan_rvv10_gap_without_spin_orbit_coupling_eV": 0.51, "spin_orbit_coupling_included": true, "bare_ionisation_energy_eV": 2.09, "bare_electron_affinity_eV": 1.43}, "fit": "1 cell of Sr₃GeO(100) on 4 of ZrS₃(001), with [001] along [010], in 74.8 Å² and 166 atoms; the film is strained by +2.2% and +2.0% in the plane and −1.0% along its normal", "values": {"valence_offset_eV": 1.22, "conduction_offset_eV": -0.09, "work_of_separation_J_per_m2": 1.37, "shortest_distance_across_A": 2.83, "interface_dipole_eV": -3.3, "alignment": "between types I and II, as the two conduction edges are nearly level"}, "standard_errors": {}, "definitions": {"valence_offset_eV": "The film's valence edge less the substrate's.", "conduction_offset_eV": "The film's conduction edge less the substrate's.", "work_of_separation_J_per_m2": "The energy to part the interface into two relaxed slabs, with the film still strained.", "shortest_distance_across_A": "The shortest distance between an atom of the substrate and one of the film.", "interface_dipole_eV": "How far joining raises the film's levels against the substrate's, from where a common vacuum level puts them."}, "search": ["the learned potential PET-MAD, with D3's dispersion, relaxed 32 placings of 2 pairs of endings, and has a work of separation of 1.27 J/m² for this one", "ZrS₃ ends, before relaxing and in one cell of its face, in S₂, Zr at 1.6 Å, S at 2.5 Å", "Sr₃GeO ends, before relaxing and in one cell of its face, in Sr, Sr at 0.3 Å, Sr₂Ge₂O₂ at 2.0 Å (the cut goes through a plane of Sr₂, and leaves it partly filled, with Sr)"], "other_endings": ["in the same DFT with Sr₃GeO ending in Sr₂, Sr₂Ge₂O₂ at 1.6 Å, which ranks 0.05 J/m² behind: valence offset +1.14 eV, conduction offset −0.17 eV, dipole −3.38 eV and work of separation 1.25 J/m², with a bare ionisation energy of 2.10 eV for Sr₃GeO and Sr–S nearest across (its joined cell's furthest atom, of Sr, moved 2.55 Å; less sure, for a rearranged joined cell and the start of a reaction or of mixing)"], "bonding": "shortest distance across 2.83 Å (Sr–S, the film's atom first); contacts within 1.17 times their covalent radii and 0.7 Å of both atoms' shortest: Sr–S 21.4 per nm² at 2.83–3.39 Å, Sr–Zr 1.3 per nm² at 3.49 Å", "structure": {"cell_A": [[7.273, 0.0, 0.0], [0.0, 10.286, 0.0], [0.0, 0.0, 64.0]], "symbols": "S S Zr S S Zr S S S S Zr S S Zr S S S S Zr S S Zr S S S S Zr S S Zr S S S S Zr S S Zr S S S S Zr S S Zr S S S S Zr S S Zr S S S S Zr S S Zr S S S S Zr S S Zr S S S S Zr S S Zr S S S S Zr S S Zr S S S S Zr S S Zr S S Sr Sr Ge Sr O O Sr Ge Sr Sr Sr Sr Ge Sr O O Sr Ge Sr Sr Sr Sr Ge Sr O O Sr Ge Sr Sr Sr Sr Ge Sr O O Sr Ge Sr Sr Sr Sr Ge Sr O O Sr Ge Sr Sr Sr Sr Ge Sr O O Sr Ge Sr Sr Sr Sr Ge Sr O O Sr Ge Sr Sr", "substrate_atoms": 96, "positions_from_the_learned_potential_A": [[0.91, 5.06, 7.14], [0.9, 1.98, 7.15], [2.73, 0.95, 8.72], [2.73, 3.52, 9.63], [0.91, 0.94, 10.58], [0.91, 3.52, 11.49], [2.73, 2.47, 13.05], [2.73, 4.54, 13.07], [0.91, 1.09, 16.09], [0.91, 3.15, 16.11], [2.73, 2.11, 17.67], [2.73, 4.68, 18.57], [0.91, 2.11, 19.54], [0.91, 4.68, 20.44], [2.73, 3.64, 22.0], [2.73, 0.56, 22.02], [0.91, 2.25, 25.04], [0.91, 4.31, 25.06], [2.73, 3.27, 26.62], [2.71, 0.71, 27.56], [0.88, 3.28, 28.47], [0.93, 0.73, 29.44], [2.73, 4.4, 30.85], [2.68, 2.16, 30.85], [0.91, 10.2, 7.14], [0.9, 7.12, 7.15], [2.73, 6.09, 8.72], [2.73, 8.66, 9.63], [0.91, 6.08, 10.58], [0.91, 8.66, 11.49], [2.73, 7.62, 13.05], [2.73, 9.68, 13.07], [0.91, 6.23, 16.09], [0.91, 8.29, 16.11], [2.73, 7.25, 17.67], [2.73, 9.82, 18.57], [0.91, 7.25, 19.54], [0.91, 9.82, 20.44], [2.73, 8.78, 22.0], [2.73, 5.7, 22.02], [0.91, 7.39, 25.04], [0.91, 9.46, 25.06], [2.73, 8.42, 26.62], [2.74, 5.83, 27.53], [0.91, 8.41, 28.5], [0.98, 5.82, 29.41], [2.69, 9.85, 30.95], [2.79, 7.0, 30.86], [4.55, 5.06, 7.14], [4.54, 1.98, 7.15], [6.36, 0.95, 8.72], [6.36, 3.52, 9.63], [4.54, 0.94, 10.58], [4.55, 3.52, 11.49], [6.36, 2.47, 13.05], [6.36, 4.54, 13.07], [4.55, 1.09, 16.09], [4.55, 3.15, 16.11], [6.36, 2.11, 17.67], [6.36, 4.68, 18.57], [4.55, 2.11, 19.54], [4.55, 4.68, 20.44], [6.36, 3.64, 22.0], [6.36, 0.56, 22.02], [4.55, 2.25, 25.04], [4.55, 4.31, 25.06], [6.36, 3.27, 26.62], [6.36, 0.69, 27.6], [4.58, 3.27, 28.48], [4.49, 0.72, 29.41], [6.39, 4.78, 31.01], [6.34, 1.74, 31.08], [4.55, 10.2, 7.14], [4.54, 7.12, 7.15], [6.36, 6.09, 8.72], [6.36, 8.66, 9.63], [4.54, 6.08, 10.58], [4.55, 8.66, 11.49], [6.36, 7.62, 13.05], [6.36, 9.68, 13.07], [4.55, 6.23, 16.09], [4.55, 8.29, 16.11], [6.36, 7.25, 17.67], [6.36, 9.82, 18.57], [4.55, 7.25, 19.54], [4.55, 9.82, 20.44], [6.36, 8.78, 22.0], [6.36, 5.7, 22.02], [4.55, 7.39, 25.04], [4.55, 9.46, 25.06], [6.36, 8.42, 26.62], [6.39, 5.86, 27.57], [4.56, 8.41, 28.49], [4.53, 5.82, 29.36], [6.34, 9.94, 31.08], [6.42, 6.88, 31.09], [4.86, 6.06, 56.86], [7.09, 0.87, 56.8], [5.99, 3.55, 55.39], [2.5, 8.61, 55.54], [1.91, 0.92, 55.53], [2.71, 6.07, 55.61], [1.99, 3.56, 55.6], [5.88, 8.67, 55.36], [4.21, 1.17, 54.13], [4.04, 5.73, 53.65], [0.63, 0.67, 53.47], [0.39, 6.3, 53.85], [2.26, 3.44, 52.09], [5.48, 8.64, 52.03], [5.85, 0.9, 51.98], [5.88, 6.05, 51.98], [6.28, 3.47, 51.97], [2.21, 8.53, 51.93], [3.88, 1.21, 50.42], [3.88, 5.74, 50.42], [0.24, 0.6, 50.08], [0.24, 6.35, 50.07], [5.86, 3.47, 48.58], [2.66, 8.62, 48.53], [2.24, 0.9, 48.48], [2.24, 6.04, 48.49], [1.82, 3.47, 48.45], [5.9, 8.62, 48.39], [4.24, 1.21, 46.9], [4.24, 5.74, 46.9], [0.6, 0.6, 46.56], [0.6, 6.35, 46.55], [2.26, 3.47, 45.06], [5.46, 8.62, 45.0], [5.88, 0.9, 44.97], [5.88, 6.04, 44.96], [6.3, 3.47, 44.93], [2.22, 8.62, 44.86], [3.88, 1.21, 43.38], [3.88, 5.74, 43.37], [0.24, 0.6, 43.03], [0.24, 6.35, 43.03], [5.86, 3.47, 41.54], [2.66, 8.62, 41.48], [2.24, 0.9, 41.44], [2.24, 6.04, 41.44], [1.82, 3.47, 41.4], [5.9, 8.62, 41.34], [4.24, 1.21, 39.85], [4.24, 5.74, 39.85], [0.6, 0.6, 39.51], [0.6, 6.35, 39.51], [2.11, 3.5, 38.31], [5.48, 8.63, 37.97], [5.9, 0.89, 38.05], [5.9, 6.05, 38.06], [6.2, 3.45, 37.99], [2.24, 8.6, 37.54], [3.4, 1.35, 36.34], [3.33, 5.66, 36.26], [7.19, 0.8, 35.7], [7.08, 6.09, 35.82], [5.47, 3.46, 34.9], [1.67, 8.06, 33.33], [1.91, 1.43, 34.46], [1.82, 5.82, 34.31], [1.12, 3.5, 33.44], [4.42, 8.58, 35.05], [3.99, 1.01, 33.16], [4.27, 5.68, 33.04]], "relaxed_positions_A": [[0.91, 5.06, 7.14], [0.9, 1.98, 7.15], [2.73, 0.95, 8.72], [2.73, 3.52, 9.63], [0.91, 0.94, 10.58], [0.91, 3.52, 11.49], [2.73, 2.47, 13.05], [2.73, 4.54, 13.07], [0.91, 1.09, 16.09], [0.91, 3.15, 16.11], [2.73, 2.11, 17.67], [2.73, 4.68, 18.57], [0.91, 2.11, 19.54], [0.91, 4.68, 20.44], [2.73, 3.64, 22.0], [2.73, 0.56, 22.02], [0.91, 2.25, 25.04], [0.91, 4.31, 25.06], [2.73, 3.27, 26.62], [2.68, 0.71, 27.59], [0.88, 3.27, 28.47], [0.84, 0.76, 29.55], [2.74, 4.45, 30.83], [2.67, 2.18, 30.82], [0.91, 10.2, 7.14], [0.9, 7.12, 7.15], [2.73, 6.09, 8.72], [2.73, 8.66, 9.63], [0.91, 6.08, 10.58], [0.91, 8.66, 11.49], [2.73, 7.62, 13.05], [2.73, 9.68, 13.07], [0.91, 6.23, 16.09], [0.91, 8.29, 16.11], [2.73, 7.25, 17.67], [2.73, 9.82, 18.57], [0.91, 7.25, 19.54], [0.91, 9.82, 20.44], [2.73, 8.78, 22.0], [2.73, 5.7, 22.02], [0.91, 7.39, 25.04], [0.91, 9.46, 25.06], [2.73, 8.42, 26.62], [2.69, 5.84, 27.55], [0.89, 8.42, 28.48], [0.87, 5.79, 29.49], [2.66, 9.83, 30.94], [2.76, 7.01, 30.84], [4.55, 5.06, 7.14], [4.54, 1.98, 7.15], [6.36, 0.95, 8.72], [6.36, 3.52, 9.63], [4.54, 0.94, 10.58], [4.55, 3.52, 11.49], [6.36, 2.47, 13.05], [6.36, 4.54, 13.07], [4.55, 1.09, 16.09], [4.55, 3.15, 16.11], [6.36, 2.11, 17.67], [6.36, 4.68, 18.57], [4.55, 2.11, 19.54], [4.55, 4.68, 20.44], [6.36, 3.64, 22.0], [6.36, 0.56, 22.02], [4.55, 2.25, 25.04], [4.55, 4.31, 25.06], [6.36, 3.27, 26.62], [6.35, 0.71, 27.6], [4.55, 3.27, 28.44], [4.5, 0.73, 29.44], [6.32, 4.41, 30.9], [6.29, 2.09, 31.01], [4.55, 10.2, 7.14], [4.54, 7.12, 7.15], [6.36, 6.09, 8.72], [6.36, 8.66, 9.63], [4.54, 6.08, 10.58], [4.55, 8.66, 11.49], [6.36, 7.62, 13.05], [6.36, 9.68, 13.07], [4.55, 6.23, 16.09], [4.55, 8.29, 16.11], [6.36, 7.25, 17.67], [6.36, 9.82, 18.57], [4.55, 7.25, 19.54], [4.55, 9.82, 20.44], [6.36, 8.78, 22.0], [6.36, 5.7, 22.02], [4.55, 7.39, 25.04], [4.55, 9.46, 25.06], [6.36, 8.42, 26.62], [6.38, 5.84, 27.54], [4.54, 8.42, 28.46], [4.56, 5.81, 29.34], [6.27, 9.89, 31.05], [6.32, 7.07, 30.86], [6.88, 6.15, 56.64], [9.11, 0.96, 56.58], [8.01, 3.64, 55.17], [4.52, 8.71, 55.32], [3.93, 1.02, 55.31], [4.73, 6.17, 55.39], [4.01, 3.66, 55.38], [7.9, 8.77, 55.14], [6.23, 1.27, 53.91], [6.05, 5.82, 53.43], [2.65, 0.76, 53.25], [2.41, 6.4, 53.63], [4.28, 3.54, 51.87], [7.49, 8.74, 51.81], [7.87, 1.0, 51.76], [7.9, 6.15, 51.76], [8.3, 3.56, 51.75], [4.23, 8.63, 51.71], [5.9, 1.3, 50.2], [5.9, 5.83, 50.2], [2.26, 0.69, 49.86], [2.26, 6.44, 49.85], [7.88, 3.57, 48.37], [4.68, 8.71, 48.31], [4.26, 1.0, 48.27], [4.26, 6.14, 48.27], [3.84, 3.57, 48.23], [7.91, 8.71, 48.17], [6.26, 1.3, 46.68], [6.26, 5.84, 46.68], [2.62, 0.69, 46.34], [2.62, 6.45, 46.33], [4.28, 3.57, 44.84], [7.48, 8.71, 44.78], [7.9, 1.0, 44.75], [7.89, 6.14, 44.74], [8.32, 3.57, 44.71], [4.24, 8.71, 44.64], [5.9, 1.3, 43.16], [5.9, 5.83, 43.15], [2.26, 0.69, 42.82], [2.26, 6.44, 42.81], [7.88, 3.57, 41.32], [4.68, 8.71, 41.26], [4.26, 1.0, 41.22], [4.26, 6.14, 41.22], [3.84, 3.57, 41.18], [7.91, 8.71, 41.12], [6.26, 1.3, 39.63], [6.26, 5.84, 39.63], [2.62, 0.69, 39.29], [2.62, 6.45, 39.29], [4.3, 3.64, 37.92], [7.56, 8.75, 37.86], [8.05, 1.01, 37.7], [8.04, 6.13, 37.76], [8.1, 3.55, 37.78], [4.35, 8.68, 37.79], [3.21, 1.09, 36.15], [3.0, 6.18, 35.96], [7.01, 1.01, 35.41], [6.74, 6.15, 35.72], [5.08, 3.57, 35.24], [0.95, 8.08, 32.8], [1.78, 1.58, 34.37], [1.36, 6.02, 34.24], [1.08, 3.65, 33.2], [5.0, 8.73, 35.07], [3.99, 1.01, 33.03], [4.5, 5.84, 32.83]], "largest_force_eV_per_A": 0.035}, "notes_on_the_results": {"warnings": ["Sr₃GeO's bare levels, and so the dipole, are those of its partly filled plane, and may be far from a real surface's. So may the line-up, where the crystals hardly bond.", "The joined cell has rearranged, moving an atom of Sr in Sr₃GeO by 5.5 Å, and another search could end elsewhere.", "The crystals have begun to react or mix, and the values include that. These atoms have lost at least half of their shortest bonds to their own crystal, and are bonded to the other: 2 Sr of Sr₃GeO (from O to S).", "Alone, the slab of Sr₃GeO has rearranged, moving an atom of Sr by 3.5 Å. Its bare levels are that slab's, and the work is measured against it."]}, "run_times": ["structure search with the learned potential PET-MAD and D3 (166 atoms): 336 s on 16 vCPUs (AMD EPYC).", "r²SCAN+rVV10 potentials and edges of a bulk crystal in our DFT code, 2 runs (8 to 20 atoms): 8 to 9 s each on 16 vCPUs (AMD EPYC).", "HSE06 band edges of a bulk crystal in our DFT code (8 atoms): 9 s on 16 vCPUs (AMD EPYC).", "HSE06 band edges of a bulk crystal in our DFT code (20 atoms): 9 s on 60 vCPUs (AMD EPYC).", "r²SCAN+rVV10 relaxation of a slab in our DFT code, 6 runs (70 to 166 atoms): 40 to 2,526 s each on 16 vCPUs (AMD EPYC, Intel Xeon).", "r²SCAN+rVV10 single point of a slab in our DFT code, 5 runs (70 to 166 atoms): 26 to 491 s each on 16 vCPUs (AMD EPYC, Intel Xeon)."]}